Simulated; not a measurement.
{"formula": "Cm2Rh3Cu", "space_group": "R-3m", "property": "plasma frequency and Fermi velocity", "method": {"name": "r²SCAN", "program": "The DFT code and BoltzTraP2 26.3.1", "known_error": "In our tests on 28 metals, its plasma frequencies missed the measured ones by 13% in the median and were mostly too high, most of all in the magnets Fe and FeSn, at 1.7 and 2.6 times the measured."}, "notes": ["BoltzTraP2 interpolated the bands from 826 irreducible k-points. The sums over the Fermi surface are at 300 K, without spin–orbit coupling. The plasma frequency is Drude's, unscreened. All electrons are taken to have one mean free path λ, which isn't calculated. Correlations that make electrons heavier are left out.", "In reality an actinide's 5f bands are much changed by spin–orbit coupling and by correlation, which are left out, so these figures are only a rough guide wherever those bands reach the Fermi level.", "These are the figures of the magnetic order that is given, and can change much with that order.", "The remaining notes are on the crystal's structure and ground state.", "Nearly all the compounds of Cm from which the hull is built are copies of like elements' compounds, so a missing competing phase is likelier than usual.", "r²SCAN can choose the wrong magnetic order in a metal."], "caution": "The crystal's structure or ground state is in some doubt; see the notes after the results.", "structure": {"cell": {"a": 5.446, "c": 12.294}, "sites": [["Cm", "6c", 0, 0, 0.3725], ["Rh", "9d", 0.5, 0, 0.5], ["Cu", "3a", 0, 0, 0]], "relaxed_in": "r²SCAN", "starting_structure": "a guess, made by putting other elements into another crystal's structure, with its cell estimated from like compounds, by learned potentials and a fit to DFT's volumes"}, "values": {"plasma_frequency_eV": 3.84, "rms_fermi_velocity_1e5_m_per_s": 3.55, "resistivity_times_mean_free_path_1e-16_ohm_m2": 12.5, "lowest_plasma_frequency_eV": 3.79, "highest_plasma_frequency_eV": 3.95, "resistivity_times_mean_free_path_along_best_axis_1e-16_ohm_m2": 12.2, "resistivity_times_mean_free_path_along_worst_axis_1e-16_ohm_m2": 12.7}, "ground_state": {"method": "r²SCAN", "program": "dft", "energy_above_hull_meV_per_atom": 5, "magnetic_order": "antiferromagnetic", "kind_of_order_is_decided_in_this_method": false}, "notes_on_the_results": {"notes": ["The plasma frequency is 3.79 eV in the ab plane and 3.95 along c, with a root mean square of 3.84. On their own k-mesh, these sums have 0.79 states per eV and atom at the Fermi level.", "The resistivity times λ is 12.7 × 10⁻¹⁶ Ω m² in the ab plane and 12.2 along c, with a harmonic mean of 12.5.", "The remaining notes are on the crystal's structure and ground state.", "The magnetic order is undecided, since the lowest states are too close to rank with confidence."]}, "run_times": {"this_property": ["r²SCAN single point with band energies, 9 runs (12 atoms, 512 k-points, spin-polarised): from 40 s (bands at 48 k-points) to 2.4 min (bands at 275 k-points) on 16 vCPUs (Intel Xeon), summing to 14 min.", "BoltzTraP2, band interpolation and Boltzmann transport, 4 runs (12 atoms): from 4 s (14 bands, 48 irreducible k-points) to 15 s (16 bands, 826 irreducible k-points) on 4 vCPUs (AMD EPYC), summing to 29 s.", "Together these used 3.8 vCPU-hours."]}}